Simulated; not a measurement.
{"material": "Fm-3m Pt(100) on P4/nmm PbClF(001)", "family": "metals on semiconductors and insulators", "design": {"substrate": "PbClF", "film": "Pt", "fit": 1}, "method": "One abrupt interface between two stoichiometric slabs in vacuum, at 0 K, with the film strained to the substrate. Indices are on the axes of each space group's standard setting. Each crystal was relaxed beforehand in r²SCAN+rVV10 in VASP. The learned potential PET-MAD ranked its faces and endings, and with D3 chose the arrangement, and but for magnetic metals and some other magnets set the film's thinning and inner displacements and each slab's far face, which DFT holds as they are. r²SCAN+rVV10 in our DFT code (PAW, 480 eV, dipole correction) relaxed up to 6 Å on each side of the interface, and the same atoms of each slab alone, for up to three pairs of endings. The values are those of the pair with the highest work of separation less the cost of its two cuts, which is the potential's less what the bare slabs gain in DFT. Band edges are those of the unstrained bulk crystals in HSE06, plus any spin–orbit shift, lined up by the atoms' potentials in each slab's middle, and followed to the interface along any field there. The spin–orbit shifts of PbClF are HSE06's own, on that build. They're how far the whole zone's edges move, against the mean potential, when the coupling is turned on.", "check_against_measurements": {"summary": "The barriers were compared with published measurements on 249 pairs, whatever face was measured and with a pair's two barriers related by its measured gap, and were 0.45 eV off for electrons and 0.53 for holes (root mean square), with the largest misses on wide gaps. Their differences between two substrates under one metal beat predicting none, though for electrons only narrowly without the gaps of over 5 eV, but those between two metals on one substrate didn't: they were 0.44 eV off against 0.38, though 70% of those measured at 0.2 eV or more had the right sign. The works were compared with those of 62 pairs, mostly from liquid drops on ceramics or glass and then raised by 28% (the median by which the solid metals' calculated surface energies exceed their liquids' measured surface tensions), and were 0.76 J/m² too high on average, most of all on nitrides, SiC and diamond, and their differences were worse than predicting none (1.04 against 0.54 J/m²). The dipole is unchecked. Where two metals' barriers were calculated to differ by 0.65 eV or more, the measured difference was typically a third of that, so a ranking of metals is the calculation's, and may not hold in real contacts. The 25 electron barriers that were calculated at 0.6 eV or less, with 1.5 eV or more for holes, were 0.5 eV too low on average. About a fifth of the library was added after this comparison: most of its magnets, ordered alloys and semimetals, every crystal of over 24 atoms, and those with Pr, Nd or a noble gas. Eleven electron barriers with those metals, seven of them Cr's, were then 0.77 eV off, or 0.43 without Cr on BN, which was 2.2 eV too low. Three more were stopped unfinished.", "properties": {"electron barrier": {"bar": "missed, with an error in a change of substrate of 0.63 eV, against a bar of 0.40 and 1.31 for predicting no change", "least_change_taken_as_resolved": "0.65 eV"}, "hole barrier": {"bar": "missed, with an error in a change of substrate of 0.80 eV, against a bar of 0.40 and 1.71 for predicting no change", "least_change_taken_as_resolved": "0.8 eV"}}, "failed": {"a barrier's change between two metals on one substrate": "an error of 0.44 eV, against a bar of 0.40 and 0.38 for predicting no change", "work of separation": "an error in a change of 1.04 J/m², against a bar of 0.45 and 0.54 for predicting no change"}}, "known_limit": "Against measurements of liquid metals on crystals with a gap, this method's works of separation did worse than predicting no change. They are those of ideal, clean faces, and can be many times the measured ones, above all on diamond, SiC and nitrides.", "warnings": ["Nothing tests how far the two crystals would react in time, or whether this interface could be grown. Other faces, endings or oxygen contents can give very different values."], "caution": "Some of these results are doubtful; see the notes after them.", "substrate": {"formula": "PbClF", "space_group": "P4/nmm", "lattice_lengths_A": [4.088, 4.088, 7.194], "face": "(001)", "cells_in_the_ending": 1, "outer_planes_before_relaxing": "Cl, Pb at 1.0 Å, F₂ at 2.5 Å", "on_the_relaxed_bare_face": "each element's outermost atom lies at a depth of 0.0 Å for Cl, 1.1 Å for Pb and 2.6 Å for F", "hse06_gap_eV": 4.19, "r2scan_rvv10_gap_without_spin_orbit_coupling_eV": 3.88, "spin_orbit_coupling_included": true, "bare_ionisation_energy_eV": 8.15, "bare_electron_affinity_eV": 3.96}, "film": {"formula": "Pt", "space_group": "Fm-3m", "lattice_lengths_A": [3.935, 3.935, 3.935], "face": "(100)", "cells_in_the_ending": 1, "outer_planes_before_relaxing": "Pt, Pt at 2.0 Å", "note": "The lattice lengths are the unstrained crystal's, and the bare levels the strained film's.", "bare_work_function_eV": 5.75}, "fit": "2 cells of Pt(100) on 1 of PbClF(001), with [010] along [100], in 16.7 Å² and 30 atoms; the film is strained by +3.9% and +3.9% in the plane and −6.7% along its normal", "values": {"electron_barrier_eV": 1.45, "hole_barrier_eV": 2.74, "work_of_separation_J_per_m2": 0.94, "shortest_distance_across_A": 2.36, "interface_dipole_eV": 0.34}, "standard_errors": {}, "definitions": {"electron_barrier_eV": "The substrate's conduction edge less the Fermi level.", "hole_barrier_eV": "The Fermi level less the substrate's valence edge.", "work_of_separation_J_per_m2": "The energy to part the interface into two relaxed slabs, with the film still strained.", "shortest_distance_across_A": "The shortest distance between an atom of the substrate and one of the film.", "interface_dipole_eV": "How far joining raises the film's levels against the substrate's, from where a common vacuum level puts them."}, "search": ["the learned potential PET-MAD, with D3's dispersion, relaxed 32 placings, and has a work of separation of 0.86 J/m² for this one", "PbClF ends, before relaxing and in one cell of its face, in Cl, Pb at 1.0 Å, F₂ at 2.5 Å"], "other_endings": [], "bonding": "shortest distance across 2.36 Å (Pt–Cl, the film's atom first); contacts within 1.17 times their covalent radii and 0.7 Å of both atoms' shortest: Pt–Cl 6.0 per nm² at 2.36 Å, Pt–Pb 6.0 per nm² at 3.21 Å", "structure": {"cell_A": [[4.088, 0.0, 0.0], [0.0, 4.088, 0.0], [0.0, 0.0, 44.8]], "symbols": "Cl Pb F F Pb Cl Cl Pb F F Pb Cl Cl Pb F F Pb Cl Pt Pt Pt Pt Pt Pt Pt Pt Pt Pt Pt Pt", "substrate_atoms": 18, "positions_from_the_learned_potential_A": [[2.05, 0.0, 7.01], [4.08, 2.04, 8.1], [0.0, 0.01, 9.6], [2.05, 2.05, 9.59], [2.04, 0.0, 11.08], [0.0, 2.04, 12.14], [2.04, 0.0, 14.29], [0.0, 2.04, 15.33], [0.0, 0.0, 16.81], [2.04, 2.04, 16.81], [2.04, 0.0, 18.29], [0.0, 2.04, 19.34], [2.04, 0.0, 21.48], [4.07, 2.04, 22.54], [4.07, 4.08, 24.03], [2.04, 2.04, 24.03], [2.04, 4.08, 25.55], [4.07, 2.04, 26.36], [0.5, 3.97, 37.79], [0.5, 1.93, 36.0], [0.5, 3.97, 34.16], [0.48, 1.93, 32.32], [0.49, 3.98, 30.49], [0.63, 1.91, 28.62], [2.55, 1.93, 37.79], [2.55, 3.97, 36.0], [2.54, 1.93, 34.16], [2.54, 3.97, 32.32], [2.53, 1.93, 30.48], [2.54, 3.98, 28.67]], "relaxed_positions_A": [[2.05, 0.0, 7.01], [4.08, 2.04, 8.1], [0.0, 0.01, 9.6], [2.05, 2.05, 9.59], [2.04, 0.0, 11.08], [0.0, 2.04, 12.14], [2.04, 0.0, 14.29], [0.0, 2.04, 15.33], [0.0, 0.0, 16.81], [2.04, 2.04, 16.81], [2.04, 0.0, 18.29], [0.0, 2.04, 19.34], [2.04, 0.0, 21.48], [4.11, 2.04, 22.53], [4.11, 4.08, 24.01], [2.08, 2.04, 24.01], [2.09, 4.07, 25.52], [4.15, 2.03, 26.31], [0.44, 3.99, 37.76], [0.44, 1.95, 35.97], [0.43, 3.99, 34.14], [0.43, 1.95, 32.34], [0.43, 3.99, 30.51], [0.53, 1.94, 28.62], [2.48, 1.95, 37.76], [2.48, 3.99, 35.97], [2.48, 1.95, 34.14], [2.47, 3.99, 32.31], [2.47, 1.95, 30.5], [2.47, 3.99, 28.71]], "largest_force_eV_per_A": 0.049}, "notes_on_the_results": {"warnings": ["The comparison with measurements had no search of the whole zone, and took every spin–orbit shift from r²SCAN, so it doesn't test how the edges of PbClF are found here."]}, "run_times": ["structure search with the learned potential PET-MAD and D3 (30 atoms): 70 s on 16 vCPUs (Intel Xeon).", "r²SCAN+rVV10 potentials and edges of a bulk crystal in our DFT code (6 atoms): 6 s on 16 vCPUs (AMD EPYC).", "HSE06 band edges of a bulk crystal in our DFT code (6 atoms): 7 s on 16 vCPUs (AMD EPYC).", "r²SCAN+rVV10 relaxation of a slab in our DFT code, 3 runs (12 to 30 atoms): 18 to 43 s each on 16 vCPUs (AMD EPYC).", "r²SCAN+rVV10 single point of a slab in our DFT code, 3 runs (12 to 30 atoms): 9 to 62 s each on 16 vCPUs (AMD EPYC).", "HSE06 band edges of PbClF, at listed points and over the zone, in our DFT code (6 atoms): 9 s on 16 vCPUs (AMD EPYC).", "HSE06 band edges of PbClF over the zone, without and with spin–orbit coupling, each started from r²SCAN, in our DFT code (6 atoms): 44 s on 16 vCPUs (Intel Xeon)."]}